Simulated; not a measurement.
{"material": "Fm-3m CeO₂(111) on P-3m1 CaCd₂As₂(0001)", "family": "junctions of semiconductors and insulators", "design": {"substrate": "CaCd2As2", "film": "CeO2", "fit": 1}, "method": "One abrupt interface between two stoichiometric slabs in vacuum, at 0 K, with the film strained to the substrate. Indices are on the axes of each space group's standard setting. Each crystal was relaxed beforehand in r²SCAN+rVV10 in VASP. The learned potential PET-MAD ranked its faces and endings, and with D3 chose the arrangement, and but for magnetic metals and some other magnets set the film's thinning and inner displacements and each slab's far face, which DFT holds as they are. r²SCAN+rVV10 in our DFT code (PAW, 480 eV, dipole correction) relaxed up to 6 Å on each side of the interface, and the same atoms of each slab alone, for up to three pairs of endings. The values are those of the pair with the highest work of separation less the cost of its two cuts, which is the potential's less what the bare slabs gain in DFT. Band edges are those of the unstrained bulk crystals in HSE06, plus any spin–orbit shift from r²SCAN in VASP, lined up by the atoms' potentials in each slab's middle, and followed to the interface along any field there.", "check_against_measurements": {"summary": "The valence offsets were compared with published measurements on 103 pairs, whatever face was measured, and the conduction offsets on 40, many of them derived from measured gaps. They were 0.91 and 0.93 eV off (root mean square). Half of the valence offsets were within 0.38 eV, but 19 missed by over 1 eV, and the worst by 3.9 eV. Sorted afterwards, those with a face that is said to be made neutral by a partly filled plane, or with a warning of a field, did no better than predicting no change, and those with a gap of over 6 eV were about 1.2 eV off. The work and the dipole are unchecked. About a fifth of the library was added after this comparison: most of its magnets, ordered alloys and semimetals, every crystal of over 24 atoms, and those with Pr, Nd or a noble gas.", "properties": {"valence offset": {"bar": "missed, with a mean error in a change of 0.92 eV, against a bar of 0.35 and 1.76 for predicting no change", "least_change_taken_as_resolved": "0.95 eV"}, "conduction offset": {"bar": "missed, with a mean error in a change of 0.70 eV, against a bar of 0.35 and 1.42 for predicting no change", "least_change_taken_as_resolved": "0.95 eV"}}}, "warnings": ["Nothing tests how far the two crystals would react in time, or whether this interface could be grown. Other faces, endings or oxygen contents can give very different values."], "caution": "Some of these results are doubtful; see the notes after them.", "substrate": {"formula": "CaCd2As2", "space_group": "P-3m1", "lattice_lengths_A": [4.398, 4.398, 7.155], "face": "(0001)", "cells_in_the_ending": 1, "outer_planes_before_relaxing": "Cd, As at 0.9 Å, Ca at 2.6 Å", "on_the_relaxed_bare_face": "each element's outermost atom lies at a depth of 0.0 Å for Cd, 0.6 Å for As and 2.4 Å for Ca", "hse06_gap_eV": 0.91, "r2scan_rvv10_gap_without_spin_orbit_coupling_eV": 0.77, "spin_orbit_coupling_included": true, "bare_ionisation_energy_eV": 4.22, "bare_electron_affinity_eV": 3.32}, "film": {"formula": "CeO2", "space_group": "Fm-3m", "lattice_lengths_A": [5.422, 5.422, 5.422], "face": "(111)", "cells_in_the_ending": 1, "outer_planes_before_relaxing": "O, Ce at 0.8 Å, O at 1.6 Å", "on_the_relaxed_bare_face": "each element's outermost atom lies at a depth of 0.0 Å for O and 0.8 Å for Ce", "note": "The lattice lengths are the unstrained crystal's, and the bare levels the strained film's.", "hse06_gap_eV": 3.48, "r2scan_rvv10_gap_without_spin_orbit_coupling_eV": 2.23, "spin_orbit_coupling_included": true, "bare_ionisation_energy_eV": 7.27, "bare_electron_affinity_eV": 3.79}, "fit": "4 cells of CeO₂(111) on 3 of CaCd₂As₂(0001), with [1-10] along [1-100], in 50.2 Å² and 132 atoms; the film is strained by −0.7% and −0.7% in the plane and +0.9% along its normal", "values": {"valence_offset_eV": -2.79, "conduction_offset_eV": -0.22, "work_of_separation_J_per_m2": 0.62, "shortest_distance_across_A": 2.38, "interface_dipole_eV": 0.26, "alignment": "staggered (type II), with the lower conduction edge in CeO₂ and the higher valence edge in CaCd₂As₂"}, "standard_errors": {"valence_offset_eV": 0.2, "conduction_offset_eV": 0.2, "interface_dipole_eV": 0.2}, "definitions": {"valence_offset_eV": "The film's valence edge less the substrate's.", "conduction_offset_eV": "The film's conduction edge less the substrate's.", "work_of_separation_J_per_m2": "The energy to part the interface into two relaxed slabs, with the film still strained.", "shortest_distance_across_A": "The shortest distance between an atom of the substrate and one of the film.", "interface_dipole_eV": "How far joining raises the film's levels against the substrate's, from where a common vacuum level puts them.", "standard_errors": "Rough allowances for tied endings, a field in a slab, charge in r²SCAN's bands or a semimetal's gap on the k-mesh. They aren't statistical, and leave out the method's own error."}, "search": ["the learned potential PET-MAD, with D3's dispersion, relaxed 32 placings, and has a work of separation of 0.82 J/m² for this one", "CaCd₂As₂ ends, before relaxing and in one cell of its face, in Cd, As at 0.9 Å, Ca at 2.6 Å", "CeO₂ ends, before relaxing and in one cell of its face, in O, Ce at 0.8 Å, O at 1.6 Å"], "other_endings": [], "bonding": "shortest distance across 2.38 Å (O–Cd, the film's atom first); contacts within 1.17 times their covalent radii and 0.7 Å of both atoms' shortest: O–Cd 6.0 per nm² at 2.38–2.39 Å", "structure": {"cell_A": [[0.0, 7.617, 0.0], [-6.597, -3.808, 0.0], [0.0, 0.0, 60.48]], "symbols": "Cd As Ca As Cd Cd As Ca As Cd Cd As Ca As Cd Cd As Ca As Cd Cd As Ca As Cd Cd As Ca As Cd Cd As Ca As Cd Cd As Ca As Cd Cd As Ca As Cd Cd As Ca As Cd Cd As Ca As Cd Cd As Ca As Cd O Ce O O Ce O O Ce O O Ce O O Ce O O Ce O O Ce O O Ce O O Ce O O Ce O O Ce O O Ce O O Ce O O Ce O O Ce O O Ce O O Ce O O Ce O O Ce O O Ce O O Ce O O Ce O O Ce O O Ce O", "substrate_atoms": 60, "positions_from_the_learned_potential_A": [[-2.2, 1.27, 7.33], [-4.4, 2.54, 7.9], [-4.4, 0.0, 9.7], [-2.2, 1.27, 11.38], [-4.4, 2.54, 12.29], [-2.2, 1.27, 14.2], [-4.4, 2.54, 15.14], [-4.4, 0.0, 16.83], [-2.2, 1.27, 18.51], [-4.4, 2.54, 19.45], [-2.2, 1.27, 21.36], [-4.4, 2.54, 22.29], [-4.4, 0.0, 23.98], [-2.2, 1.27, 25.67], [-4.4, 2.54, 26.6], [-2.2, 1.27, 28.51], [-4.4, 2.54, 29.39], [-4.4, 0.0, 31.12], [-2.31, 1.26, 32.81], [-4.49, 2.67, 33.61], [-4.4, -2.54, 7.33], [-0.0, 2.54, 7.9], [-6.59, -3.8, 9.7], [-4.4, -2.54, 11.38], [0.0, 2.54, 12.29], [-4.4, -2.54, 14.2], [0.0, 2.54, 15.14], [0.0, 0.0, 16.83], [-4.4, -2.54, 18.51], [0.0, 2.54, 19.45], [-4.4, -2.54, 21.36], [0.0, 2.54, 22.29], [0.0, 0.0, 23.98], [-4.4, -2.54, 25.67], [0.0, 2.54, 26.6], [-4.4, -2.54, 28.51], [-0.01, 2.53, 29.39], [-0.0, 0.0, 31.14], [-4.35, -2.44, 32.81], [-0.07, 2.4, 33.61], [-0.0, 5.08, 7.33], [-2.2, -1.27, 7.9], [-2.2, 3.81, 9.7], [-0.0, 5.08, 11.38], [-2.2, 6.35, 12.29], [0.0, 5.08, 14.2], [-2.2, 6.35, 15.14], [-2.2, 3.81, 16.83], [0.0, 5.08, 18.51], [-2.2, 6.35, 19.45], [0.0, 5.08, 21.36], [-2.2, 6.35, 22.29], [-2.2, 3.81, 23.98], [0.0, 5.08, 25.67], [-2.2, 6.35, 26.6], [0.0, 5.08, 28.51], [-2.2, 6.35, 29.39], [-2.2, 3.81, 31.16], [-6.54, 1.18, 32.82], [-2.04, 6.36, 33.61], [-3.29, 5.71, 53.15], [-1.09, 5.71, 52.38], [-2.19, -0.0, 51.58], [-1.09, 5.71, 50.04], [-2.2, -0.0, 49.24], [-3.29, 5.71, 48.45], [-2.2, -0.0, 46.89], [-3.29, 5.71, 46.09], [-1.1, 5.71, 45.3], [-3.29, 5.71, 43.73], [-1.1, 5.71, 42.93], [-2.19, 0.0, 42.14], [-1.1, 5.7, 40.56], [-2.2, 0.01, 39.8], [-3.28, -1.89, 38.96], [-2.16, 0.05, 37.43], [-3.34, -1.9, 36.65], [-1.27, 5.83, 35.75], [-3.29, 1.9, 53.15], [-1.09, 1.9, 52.38], [-2.19, 3.81, 51.58], [-1.09, 1.9, 50.04], [-2.2, 3.81, 49.24], [-3.29, 1.9, 48.45], [-2.2, 3.81, 46.89], [-3.29, 1.9, 46.09], [-1.1, 1.9, 45.3], [-3.29, 1.9, 43.73], [-1.1, 1.9, 42.93], [-2.19, 3.81, 42.14], [-1.1, 1.91, 40.57], [-2.2, 3.81, 39.78], [-3.32, 1.91, 38.96], [-2.2, 3.8, 37.39], [-3.28, 1.87, 36.65], [-0.91, 1.98, 35.75], [-6.59, 3.8, 53.15], [-4.39, 3.8, 52.38], [-5.49, -1.91, 51.58], [-4.39, 3.81, 50.04], [-5.5, -1.91, 49.24], [-6.59, 3.81, 48.45], [-5.49, -1.91, 46.89], [-6.59, 3.81, 46.09], [-4.39, 3.81, 45.3], [-6.59, 3.81, 43.73], [-4.39, 3.81, 42.93], [-5.49, -1.9, 42.14], [-4.39, 3.81, 40.57], [-5.49, -1.91, 39.8], [-6.59, 3.81, 38.99], [-5.47, -1.96, 37.43], [-6.59, 3.81, 36.66], [-4.43, 3.6, 35.75], [-6.59, -0.0, 53.15], [-4.39, -0.0, 52.38], [-5.49, 1.9, 51.58], [-4.39, -0.0, 50.04], [-5.5, 1.9, 49.24], [-6.59, -0.0, 48.45], [-5.49, 1.9, 46.89], [-6.59, -0.0, 46.09], [-4.39, 0.0, 45.3], [-6.59, -0.0, 43.73], [-4.39, -0.0, 42.93], [-5.49, 1.9, 42.14], [-4.39, -0.0, 40.57], [-5.5, 1.9, 39.8], [-6.59, -0.02, 38.96], [-5.56, 1.9, 37.43], [-6.58, 0.04, 36.65], [-4.4, 0.0, 35.93]], "relaxed_positions_A": [[-2.2, 1.27, 7.33], [-4.4, 2.54, 7.9], [-4.4, 0.0, 9.7], [-2.2, 1.27, 11.38], [-4.4, 2.54, 12.29], [-2.2, 1.27, 14.2], [-4.4, 2.54, 15.14], [-4.4, 0.0, 16.83], [-2.2, 1.27, 18.51], [-4.4, 2.54, 19.45], [-2.2, 1.27, 21.36], [-4.4, 2.54, 22.29], [-4.4, 0.0, 23.98], [-2.2, 1.27, 25.67], [-4.4, 2.54, 26.6], [-2.2, 1.27, 28.51], [-4.4, 2.55, 29.41], [-4.4, 0.0, 31.1], [-2.31, 1.25, 32.81], [-4.46, 2.68, 33.61], [-4.4, -2.54, 7.33], [-0.0, 2.54, 7.9], [-6.59, -3.8, 9.7], [-4.4, -2.54, 11.38], [0.0, 2.54, 12.29], [-4.4, -2.54, 14.2], [0.0, 2.54, 15.14], [0.0, 0.0, 16.83], [-4.4, -2.54, 18.51], [0.0, 2.54, 19.45], [-4.4, -2.54, 21.36], [0.0, 2.54, 22.29], [0.0, 0.0, 23.98], [-4.4, -2.54, 25.67], [0.0, 2.54, 26.6], [-4.4, -2.54, 28.51], [-0.01, 2.54, 29.41], [-0.0, 0.0, 31.14], [-4.37, -2.43, 32.82], [-0.1, 2.42, 33.61], [-0.0, 5.08, 7.33], [-2.2, -1.27, 7.9], [-2.2, 3.81, 9.7], [-0.0, 5.08, 11.38], [-2.2, 6.35, 12.29], [0.0, 5.08, 14.2], [-2.2, 6.35, 15.14], [-2.2, 3.81, 16.83], [0.0, 5.08, 18.51], [-2.2, 6.35, 19.45], [0.0, 5.08, 21.36], [-2.2, 6.35, 22.29], [-2.2, 3.81, 23.98], [0.0, 5.08, 25.67], [-2.2, 6.35, 26.6], [0.0, 5.08, 28.51], [-2.19, 6.35, 29.41], [-2.2, 3.81, 31.15], [-6.53, 1.19, 32.82], [-2.06, 6.34, 33.61], [-3.3, 5.71, 53.2], [-1.1, 5.71, 52.43], [-2.2, -0.0, 51.63], [-1.1, 5.71, 50.09], [-2.2, -0.0, 49.28], [-3.3, 5.71, 48.5], [-2.2, -0.0, 46.93], [-3.3, 5.71, 46.14], [-1.1, 5.71, 45.35], [-3.3, 5.71, 43.78], [-1.1, 5.71, 42.98], [-2.2, 0.0, 42.19], [-1.1, 5.71, 40.61], [-2.2, 0.01, 39.83], [-3.29, -1.89, 39.0], [-2.16, 0.05, 37.47], [-3.33, -1.9, 36.7], [-1.25, 5.82, 35.8], [-3.3, 1.9, 53.2], [-1.1, 1.9, 52.43], [-2.2, 3.81, 51.63], [-1.1, 1.9, 50.09], [-2.2, 3.81, 49.28], [-3.3, 1.9, 48.5], [-2.2, 3.81, 46.93], [-3.3, 1.9, 46.14], [-1.1, 1.91, 45.35], [-3.3, 1.9, 43.78], [-1.1, 1.9, 42.98], [-2.2, 3.81, 42.19], [-1.1, 1.91, 40.61], [-2.2, 3.81, 39.82], [-3.32, 1.91, 39.0], [-2.2, 3.81, 37.45], [-3.29, 1.88, 36.7], [-0.93, 1.98, 35.8], [-6.59, 3.81, 53.2], [-4.4, 3.8, 52.43], [-5.5, -1.91, 51.63], [-4.4, 3.81, 50.09], [-5.5, -1.9, 49.28], [-6.6, 3.81, 48.5], [-5.5, -1.9, 46.93], [-6.6, 3.81, 46.14], [-4.4, 3.81, 45.35], [-6.6, 3.81, 43.78], [-4.4, 3.81, 42.98], [-5.5, -1.9, 42.19], [-4.39, 3.81, 40.61], [-5.49, -1.91, 39.83], [-6.6, 3.81, 39.03], [-5.47, -1.96, 37.47], [-6.6, 3.81, 36.7], [-4.41, 3.63, 35.8], [-6.59, -0.0, 53.2], [-4.4, -0.0, 52.43], [-5.5, 1.9, 51.63], [-4.4, -0.0, 50.09], [-5.5, 1.9, 49.28], [-6.6, -0.0, 48.5], [-5.5, 1.9, 46.93], [-6.6, 0.0, 46.14], [-4.4, 0.0, 45.35], [-6.6, -0.0, 43.78], [-4.4, 0.0, 42.98], [-5.5, 1.91, 42.19], [-4.4, 0.0, 40.61], [-5.5, 1.9, 39.83], [-6.59, -0.02, 39.0], [-5.56, 1.91, 37.47], [-6.58, 0.02, 36.7], [-4.4, 0.0, 35.97]], "largest_force_eV_per_A": 0.018}, "notes_on_the_results": {"warnings": ["In r²SCAN's narrower gaps the two crystals' bands overlap, so charge that passes between them may make the offsets too small."]}, "run_times": ["structure search with the learned potential PET-MAD and D3 (132 atoms): 146 s on 16 vCPUs (AMD EPYC).", "r²SCAN+rVV10 potentials and edges of a bulk crystal in our DFT code (5 atoms): 4 s on 16 vCPUs (AMD EPYC).", "HSE06 band edges of a bulk crystal in our DFT code (5 atoms): 9 s on 16 vCPUs (AMD EPYC).", "r²SCAN+rVV10 potentials and edges of a bulk crystal in our DFT code (3 atoms): 14 s on 16 vCPUs (AMD EPYC).", "HSE06 band edges of a bulk crystal in our DFT code (3 atoms): 74 s on 16 vCPUs (AMD EPYC).", "r²SCAN+rVV10 relaxation of a slab in our DFT code, 2 runs (72 to 132 atoms): 929 to 19,992 s each on 16 vCPUs (Intel Xeon).", "r²SCAN+rVV10 single point of a slab in our DFT code, 2 runs (72 to 132 atoms): 427 to 5,288 s each on 16 vCPUs (Intel Xeon).", "r²SCAN+rVV10 relaxation of a slab in our DFT code (60 atoms): 112 s on 16 vCPUs (AMD EPYC).", "r²SCAN+rVV10 single point of a slab in our DFT code (60 atoms): 74 s on 16 vCPUs (AMD EPYC)."]}